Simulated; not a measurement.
{"formula": "La4Rh7As6", "space_group": "Im-3m", "property": "orbital make-up of the electronic states", "method": {"name": "r²SCAN, with Löwdin's projections of the states", "program": "our DFT code", "known_error": "In our tests on 61 crystals, our DFT code and VASP agreed within 0.05 eV on a centre and 1 point on a share nine times in ten, but another choice of orbitals often changes a share by 10 to 60% of itself, and typically moves a centre by 0.1 eV, or by 0.3 for an early metal's d and 0.7 for a metal's p."}, "notes": ["Our DFT code projects the states on free atoms' orbitals, made orthogonal by Löwdin's method, and our own script averages over energy, so counts and shares are approximate.", "A shell's centre is the mean energy of the middle 80% of its filled states, over all its element's atoms, and its marks are the means around their 10% and 90% points. Its count includes its share of the bonds, so a formally empty shell has one too.", "Energies are from the Fermi level, and states are counted down to −12 eV, or −17 for La 5d, As 4s and As 4p. A shell may have gaps between its marks, so its centre is a mean and needn't be a level. Weight in a distant band can pull a mark far out, and the centre too.", "Densities of states are of both spins, and are converged to about 5%, except beside narrow peaks and in dips. Those at the Fermi level are averaged over about 0.1 eV, so beside a steep edge they take in its tail.", "The rest of the states lies in shells that aren't named, such as most elements' outer s, or in no orbital, as between the atoms. Most metals' empty p shells aren't projected on, so their neighbours' counts and shares take in part of that weight.", "The d shell of La is wide enough to take in part of the neighbours' states, so its weight in the filled states and at the Fermi level can be too high.", "The f shell of La is empty in the free atom, so its count is mixed in from other states, and its weight in the filled states and at the Fermi level depends much on the projection."], "values": {"filled_shells": {"La 5d": {"electrons_per_atom": 2.2, "centre_eV": -3.4, "lower_mark_eV": null, "upper_mark_eV": -0.8}, "La 4f": {"electrons_per_atom": 0.2, "centre_eV": -2.62, "lower_mark_eV": -4.7, "upper_mark_eV": -1.0}, "Rh 4d": {"electrons_per_atom": 8.3, "centre_eV": -2.79, "lower_mark_eV": -4.8, "upper_mark_eV": -1.2}, "As 4s": {"electrons_per_atom": 1.5, "centre_eV": -11.68, "lower_mark_eV": -12.6, "upper_mark_eV": -7.6}, "As 4p": {"electrons_per_atom": 3.5, "centre_eV": -4.01, "lower_mark_eV": -5.8, "upper_mark_eV": -1.3}}, "states_at_the_fermi_level_per_eV_per_atom": 0.56, "mean_states_per_eV_per_atom_in_ranges_from_the_fermi_level": {"−1.5 to 0 eV": 0.47, "−0.3 to 0 eV": 0.37, "0 to 0.3 eV": 0.56, "0 to 1.5 eV": 0.52}, "shares_at_the_fermi_level_percent": {"Rh 4d": 56, "As 4p": 21, "La 5d": 15, "As 4s": 3, "La 4f": 1, "the rest": 4}, "states_at_the_fermi_level_per_eV_per_atom_of_its_element": {"La 5d": 0.36, "La 4f": 0.032, "Rh 4d": 0.76, "As 4s": 0.041, "As 4p": 0.34}}, "structure": {"cell": {"a": 8.622}, "sites": [["La", "8c", 0.25, 0.25, 0.25], ["Rh", "2a", 0, 0, 0], ["Rh", "12d", 0.25, 0, 0.5], ["As", "12e", 0.3279, 0, 0]], "relaxed_in": "r²SCAN", "starting_structure": "a guess, made by putting other elements into a known structure and scaling its cell"}, "ground_state": {"method": "r²SCAN", "program": "our DFT code", "energy_above_hull_meV_per_atom": 93, "magnetic_order": "none"}, "notes_on_the_results": {"notes": ["Part of La 5d lies far down, among the s bands, which pull its lower mark down to −8.6 eV, so that isn't given as a value.", "Within 1.5 eV of the Fermi level the density of states, per eV and atom and averaged over about 0.1 eV, is highest (0.71) at +0.60 eV. It stays above half of that from −0.13 to +0.93 eV. Within 1.5 eV of the Fermi level it is lowest (0.32) at +1.45 eV."]}, "run_times": {"this_property": ["Our DFT code, r²SCAN single point with density of states (17 atoms, 6×6×6 k-mesh, 11×11×11 k-mesh for the density of states): 1.7 min on 16 vCPUs (Intel Xeon)."]}}